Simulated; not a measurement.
{"material": "P6₃/mmc BN(0001) on Fm-3m GeTe(100)", "family": "junctions of semiconductors and insulators", "design": {"substrate": "GeTe Fm-3m", "film": "BN", "fit": 1}, "method": "One abrupt interface between two stoichiometric slabs in vacuum, at 0 K, with the film strained to the substrate. Indices are on the axes of each space group's standard setting. Each crystal was relaxed beforehand in r²SCAN+rVV10 in VASP. The learned potential PET-MAD ranked its faces and endings, and with D3 chose the arrangement, and but for magnetic metals and some other magnets set the film's thinning and inner displacements and each slab's far face, which DFT holds as they are. r²SCAN+rVV10 in our DFT code (PAW, 480 eV, dipole correction) relaxed up to 6 Å on each side of the interface, and the same atoms of each slab alone, for up to three pairs of endings. The values are those of the pair with the highest work of separation less the cost of its two cuts, which is the potential's less what the bare slabs gain in DFT. Band edges are those of the unstrained bulk crystals in HSE06, plus any spin–orbit shift from r²SCAN in VASP, lined up by the atoms' potentials in each slab's middle, and followed to the interface along any field there.", "check_against_measurements": {"summary": "The valence offsets were compared with published measurements on 103 pairs, whatever face was measured, and the conduction offsets on 40, many of them derived from measured gaps. They were 0.91 and 0.93 eV off (root mean square). Half of the valence offsets were within 0.38 eV, but 19 missed by over 1 eV, and the worst by 3.9 eV. Sorted afterwards, those with a face that is said to be made neutral by a partly filled plane, or with a warning of a field, did no better than predicting no change, and those with a gap of over 6 eV were about 1.2 eV off. The work and the dipole are unchecked. About a fifth of the library was added after this comparison: most of its magnets, ordered alloys and semimetals, every crystal of over 24 atoms, and those with Pr, Nd or a noble gas.", "properties": {"valence offset": {"bar": "missed, with a mean error in a change of 0.92 eV, against a bar of 0.35 and 1.76 for predicting no change", "least_change_taken_as_resolved": "0.95 eV"}, "conduction offset": {"bar": "missed, with a mean error in a change of 0.70 eV, against a bar of 0.35 and 1.42 for predicting no change", "least_change_taken_as_resolved": "0.95 eV"}}}, "known_limit": "Our DFT code often warns that a k-mesh, which is shifted off Γ, lacks the crystal's symmetry. For 107 bulk crystals with that warning, the HSE06 gaps were within 0.1 eV of VASP's. Its effect on the slabs is untested.", "warnings": ["Spin–orbit coupling may close or invert GeTe's gap, which these edges don't allow for, so they may be out by a few tenths of an eV.", "Nothing tests how far the two crystals would react in time, or whether this interface could be grown. Other faces, endings or oxygen contents can give very different values."], "substrate": {"formula": "GeTe", "space_group": "Fm-3m", "lattice_lengths_A": [5.945, 5.945, 5.945], "face": "(100)", "cells_in_the_ending": 1, "outer_planes_before_relaxing": "GeTe, GeTe at 3.0 Å", "on_the_relaxed_bare_face": "each element's outermost atom lies at a depth of 0.0 Å for Te and 0.2 Å for Ge", "hse06_gap_eV": 0.28, "r2scan_rvv10_gap_without_spin_orbit_coupling_eV": 0.12, "spin_orbit_coupling_included": true, "bare_ionisation_energy_eV": 4.28, "bare_electron_affinity_eV": 4.0}, "film": {"formula": "BN", "space_group": "P6_3/mmc", "lattice_lengths_A": [2.502, 2.502, 6.471], "face": "(0001)", "cells_in_the_ending": 1, "outer_planes_before_relaxing": "BN, BN at 3.2 Å", "on_the_relaxed_bare_face": "each element's outermost atom lies at a depth of 0.0 Å for B and 0.0 Å for N", "note": "The lattice lengths are the unstrained crystal's, and the bare levels the strained film's.", "hse06_gap_eV": 5.52, "r2scan_rvv10_gap_without_spin_orbit_coupling_eV": 4.72, "spin_orbit_coupling_included": false, "bare_ionisation_energy_eV": 6.45, "bare_electron_affinity_eV": 0.93}, "fit": "10 cells of BN(0001) on 3 of GeTe(100), with [1-100] along [011], in 53.0 Å² and 168 atoms; the film is strained by +0.8% and −3.0% in the plane and −0.2% along its normal", "values": {"valence_offset_eV": -2.46, "conduction_offset_eV": 2.78, "work_of_separation_J_per_m2": 0.34, "shortest_distance_across_A": 3.6, "interface_dipole_eV": -0.29, "alignment": "straddling (type I), with the lower conduction edge in GeTe and the higher valence edge in GeTe"}, "standard_errors": {}, "definitions": {"valence_offset_eV": "The film's valence edge less the substrate's.", "conduction_offset_eV": "The film's conduction edge less the substrate's.", "work_of_separation_J_per_m2": "The energy to part the interface into two relaxed slabs, with the film still strained.", "shortest_distance_across_A": "The shortest distance between an atom of the substrate and one of the film.", "interface_dipole_eV": "How far joining raises the film's levels against the substrate's, from where a common vacuum level puts them."}, "search": ["the learned potential PET-MAD, with D3's dispersion, relaxed 32 placings, and has a work of separation of 0.34 J/m² for this one", "GeTe ends, before relaxing and in one cell of its face, in GeTe, GeTe at 3.0 Å", "BN ends, before relaxing and in one cell of its face, in BN, BN at 3.2 Å"], "other_endings": [], "bonding": "shortest distance across 3.60 Å (N–Te, the film's atom first); contacts within 1.17 times their covalent radii and 0.7 Å of both atoms' shortest: none", "structure": {"cell_A": [[4.204, 0.0, 0.0], [0.0, 12.611, 0.0], [0.0, 0.0, 56.0]], "symbols": "Ge Te Ge Te Ge Te Ge Te Ge Te Ge Te Ge Te Ge Te Ge Te Ge Te Ge Te Ge Te Ge Te Ge Te Ge Te Ge Te Ge Te Ge Te Ge Te Ge Te Ge Te Ge Te Ge Te Ge Te B N B N B N B N B N B N B N B N B N B N B N B N B N B N B N B N B N B N B N B N B N B N B N B N B N B N B N B N B N B N B N B N B N B N B N B N B N B N B N B N B N B N B N B N B N B N B N B N B N B N B N B N B N B N B N B N B N B N B N B N", "substrate_atoms": 48, "positions_from_the_learned_potential_A": [[2.1, 2.27, 7.75], [0.0, 12.49, 7.58], [4.2, 0.09, 10.41], [2.1, 2.0, 10.53], [2.1, 2.1, 13.56], [0.0, 0.0, 13.56], [0.0, 0.0, 16.53], [2.1, 2.1, 16.53], [2.1, 2.1, 19.5], [0.0, 0.0, 19.5], [0.0, 0.0, 22.47], [2.1, 2.1, 22.47], [2.1, 2.16, 25.6], [4.2, 12.49, 25.53], [4.2, 0.13, 28.29], [2.1, 1.96, 28.43], [2.1, 6.47, 7.75], [0.0, 4.08, 7.58], [4.2, 4.3, 10.41], [2.1, 6.2, 10.53], [2.1, 6.31, 13.56], [0.0, 4.2, 13.56], [0.0, 4.2, 16.53], [2.1, 6.31, 16.53], [2.1, 6.31, 19.5], [0.0, 4.2, 19.5], [0.0, 4.2, 22.47], [2.1, 6.31, 22.47], [2.1, 6.36, 25.6], [4.2, 4.09, 25.52], [0.0, 4.33, 28.29], [2.1, 6.15, 28.43], [2.1, 10.68, 7.75], [0.0, 8.29, 7.58], [4.2, 8.5, 10.41], [2.1, 10.41, 10.53], [2.1, 10.51, 13.56], [0.0, 8.41, 13.56], [4.2, 8.41, 16.53], [2.1, 10.51, 16.53], [2.1, 10.51, 19.5], [4.2, 8.41, 19.5], [0.0, 8.41, 22.47], [2.1, 10.51, 22.47], [2.1, 10.57, 25.6], [4.2, 8.29, 25.53], [4.2, 8.54, 28.29], [2.1, 10.36, 28.44], [1.58, 1.57, 48.42], [0.89, 2.83, 48.42], [0.85, 2.82, 45.11], [1.53, 1.56, 45.11], [1.55, 1.57, 41.78], [0.86, 2.83, 41.78], [0.86, 2.83, 38.55], [1.55, 1.57, 38.55], [1.56, 1.57, 35.23], [0.87, 2.83, 35.23], [0.85, 2.82, 31.89], [1.54, 1.56, 31.93], [1.58, 4.1, 48.42], [0.89, 5.36, 48.42], [0.85, 5.34, 45.11], [1.53, 4.08, 45.11], [1.55, 4.1, 41.78], [0.86, 5.36, 41.78], [0.86, 5.36, 38.55], [1.55, 4.09, 38.55], [1.56, 4.09, 35.23], [0.87, 5.36, 35.23], [0.85, 5.34, 31.9], [1.54, 4.08, 31.88], [3.68, 2.83, 48.42], [2.99, 4.1, 48.42], [2.95, 4.08, 45.11], [3.64, 2.82, 45.11], [3.65, 2.83, 41.78], [2.97, 4.1, 41.78], [2.96, 4.09, 38.55], [3.65, 2.83, 38.55], [3.66, 2.83, 35.23], [2.98, 4.09, 35.23], [2.96, 4.08, 31.88], [3.64, 2.82, 31.88], [1.58, 6.62, 48.42], [0.89, 7.88, 48.42], [0.85, 7.86, 45.11], [1.53, 6.6, 45.11], [1.55, 6.62, 41.78], [0.86, 7.88, 41.78], [0.86, 7.88, 38.55], [1.55, 6.62, 38.55], [1.56, 6.62, 35.23], [0.87, 7.88, 35.23], [0.85, 7.86, 31.92], [1.54, 6.6, 31.94], [3.68, 5.36, 48.42], [2.99, 6.62, 48.42], [2.95, 6.6, 45.11], [3.64, 5.34, 45.11], [3.65, 5.36, 41.78], [2.97, 6.62, 41.78], [2.96, 6.62, 38.55], [3.65, 5.36, 38.55], [3.66, 5.36, 35.23], [2.98, 6.62, 35.23], [2.96, 6.6, 31.91], [3.64, 5.34, 31.88], [1.58, 9.14, 48.42], [0.89, 10.4, 48.42], [0.85, 10.39, 45.11], [1.53, 9.12, 45.11], [1.55, 9.14, 41.78], [0.86, 10.4, 41.78], [0.86, 10.4, 38.55], [1.55, 9.14, 38.55], [1.56, 9.14, 35.23], [0.87, 10.4, 35.23], [0.85, 10.38, 31.92], [1.54, 9.12, 31.93], [3.68, 7.88, 48.42], [2.99, 9.14, 48.42], [2.95, 9.12, 45.11], [3.64, 7.86, 45.11], [3.65, 7.88, 41.78], [2.97, 9.14, 41.78], [2.96, 9.14, 38.55], [3.65, 7.88, 38.55], [3.66, 7.88, 35.23], [2.98, 9.14, 35.23], [2.96, 9.12, 31.91], [3.64, 7.86, 31.91], [1.58, 11.66, 48.42], [0.89, 0.31, 48.42], [0.85, 0.3, 45.11], [1.53, 11.65, 45.11], [1.55, 11.66, 41.78], [0.86, 0.31, 41.78], [0.86, 0.31, 38.55], [1.55, 11.66, 38.55], [1.56, 11.66, 35.23], [0.87, 0.31, 35.23], [0.85, 0.3, 31.92], [1.54, 11.65, 31.92], [3.68, 10.4, 48.42], [2.99, 11.66, 48.42], [2.95, 11.65, 45.11], [3.64, 10.39, 45.11], [3.65, 10.4, 41.78], [2.97, 11.66, 41.78], [2.96, 11.66, 38.55], [3.65, 10.4, 38.55], [3.66, 10.4, 35.23], [2.98, 11.66, 35.23], [2.95, 11.64, 31.91], [3.64, 10.38, 31.91], [3.68, 0.31, 48.42], [2.99, 1.57, 48.42], [2.95, 1.56, 45.11], [3.64, 0.3, 45.11], [3.65, 0.31, 41.78], [2.97, 1.57, 41.78], [2.96, 1.57, 38.55], [3.65, 0.31, 38.55], [3.66, 0.31, 35.23], [2.98, 1.57, 35.23], [2.96, 1.56, 31.9], [3.64, 0.3, 31.9]], "relaxed_positions_A": [[2.1, 2.27, 7.75], [0.0, 12.49, 7.58], [4.2, 0.09, 10.41], [2.1, 2.0, 10.53], [2.1, 2.1, 13.56], [0.0, 0.0, 13.56], [0.0, 0.0, 16.53], [2.1, 2.1, 16.53], [2.1, 2.1, 19.5], [0.0, 0.0, 19.5], [0.0, 0.0, 22.47], [2.1, 2.1, 22.47], [2.1, 2.19, 25.63], [4.2, 12.59, 25.51], [4.2, 0.19, 28.26], [2.1, 2.11, 28.44], [2.1, 6.47, 7.75], [0.0, 4.08, 7.58], [4.2, 4.3, 10.41], [2.1, 6.2, 10.53], [2.1, 6.31, 13.56], [0.0, 4.2, 13.56], [0.0, 4.2, 16.53], [2.1, 6.31, 16.53], [2.1, 6.31, 19.5], [0.0, 4.2, 19.5], [0.0, 4.2, 22.47], [2.1, 6.31, 22.47], [2.1, 6.39, 25.63], [4.2, 4.18, 25.51], [-0.0, 4.4, 28.26], [2.1, 6.32, 28.44], [2.1, 10.68, 7.75], [0.0, 8.29, 7.58], [4.2, 8.5, 10.41], [2.1, 10.41, 10.53], [2.1, 10.51, 13.56], [0.0, 8.41, 13.56], [4.2, 8.41, 16.53], [2.1, 10.51, 16.53], [2.1, 10.51, 19.5], [4.2, 8.41, 19.5], [0.0, 8.41, 22.47], [2.1, 10.51, 22.47], [2.1, 10.59, 25.63], [4.2, 8.38, 25.51], [4.2, 8.61, 28.26], [2.1, 10.52, 28.44], [1.56, 1.57, 48.38], [0.87, 2.83, 48.37], [0.83, 2.82, 45.06], [1.52, 1.56, 45.06], [1.54, 1.57, 41.74], [0.85, 2.83, 41.74], [0.85, 2.83, 38.51], [1.53, 1.57, 38.51], [1.61, 1.57, 35.24], [0.92, 2.83, 35.24], [0.83, 2.83, 31.94], [1.52, 1.57, 31.97], [1.56, 4.09, 48.38], [0.87, 5.35, 48.37], [0.83, 5.34, 45.06], [1.52, 4.08, 45.06], [1.54, 4.09, 41.74], [0.85, 5.36, 41.74], [0.85, 5.35, 38.51], [1.53, 4.09, 38.51], [1.61, 4.09, 35.24], [0.92, 5.35, 35.24], [0.83, 5.35, 31.95], [1.52, 4.09, 31.93], [3.66, 2.83, 48.38], [2.97, 4.09, 48.37], [2.93, 4.08, 45.06], [3.62, 2.82, 45.06], [3.64, 2.83, 41.74], [2.95, 4.09, 41.74], [2.95, 4.09, 38.51], [3.64, 2.83, 38.51], [3.71, 2.83, 35.24], [3.02, 4.09, 35.23], [2.93, 4.09, 31.93], [3.62, 2.83, 31.94], [1.56, 6.62, 48.38], [0.87, 7.88, 48.37], [0.83, 7.86, 45.06], [1.52, 6.6, 45.06], [1.54, 6.62, 41.74], [0.85, 7.88, 41.74], [0.85, 7.88, 38.51], [1.53, 6.61, 38.51], [1.61, 6.61, 35.24], [0.92, 7.88, 35.24], [0.84, 7.87, 31.95], [1.52, 6.61, 31.98], [3.66, 5.35, 48.38], [2.97, 6.62, 48.37], [2.93, 6.6, 45.06], [3.62, 5.34, 45.06], [3.64, 5.36, 41.74], [2.95, 6.62, 41.74], [2.95, 6.62, 38.51], [3.64, 5.35, 38.51], [3.71, 5.35, 35.24], [3.02, 6.61, 35.24], [2.94, 6.61, 31.95], [3.62, 5.35, 31.93], [1.56, 9.14, 48.38], [0.87, 10.4, 48.37], [0.83, 10.38, 45.06], [1.52, 9.12, 45.06], [1.54, 9.14, 41.74], [0.85, 10.4, 41.74], [0.85, 10.4, 38.51], [1.53, 9.14, 38.51], [1.61, 9.14, 35.24], [0.92, 10.4, 35.24], [0.83, 10.4, 31.95], [1.52, 9.13, 31.95], [3.66, 7.88, 48.38], [2.97, 9.14, 48.37], [2.93, 9.12, 45.06], [3.62, 7.86, 45.06], [3.64, 7.88, 41.74], [2.95, 9.14, 41.74], [2.95, 9.14, 38.51], [3.64, 7.88, 38.51], [3.71, 7.88, 35.24], [3.02, 9.14, 35.24], [2.94, 9.14, 31.94], [3.62, 7.87, 31.93], [1.56, 11.66, 48.38], [0.87, 0.31, 48.37], [0.83, 0.3, 45.06], [1.52, 11.65, 45.06], [1.54, 11.66, 41.74], [0.85, 0.31, 41.74], [0.85, 0.31, 38.51], [1.53, 11.66, 38.51], [1.6, 11.66, 35.24], [0.92, 0.31, 35.24], [0.84, 0.31, 31.95], [1.52, 11.66, 31.96], [3.66, 10.4, 48.38], [2.97, 11.66, 48.37], [2.93, 11.65, 45.06], [3.62, 10.38, 45.06], [3.64, 10.4, 41.74], [2.95, 11.66, 41.74], [2.95, 11.66, 38.51], [3.64, 10.4, 38.51], [3.71, 10.4, 35.24], [3.02, 11.66, 35.24], [2.93, 11.66, 31.94], [3.62, 10.4, 31.94], [3.66, 0.31, 48.38], [2.97, 1.57, 48.37], [2.93, 1.56, 45.06], [3.62, 0.3, 45.06], [3.64, 0.31, 41.74], [2.95, 1.57, 41.74], [2.95, 1.57, 38.51], [3.64, 0.31, 38.51], [3.71, 0.31, 35.24], [3.02, 1.57, 35.24], [2.94, 1.57, 31.95], [3.63, 0.31, 31.93]], "largest_force_eV_per_A": 0.193}, "run_times": ["structure search with the learned potential PET-MAD and D3 (168 atoms): 496 s on 16 vCPUs (Intel Xeon).", "r²SCAN+rVV10 potentials and edges of a bulk crystal in our DFT code, 2 runs (2 to 4 atoms): 3 s each on 16 vCPUs (AMD EPYC).", "HSE06 band edges of a bulk crystal in our DFT code, 2 runs (2 to 4 atoms): 4 to 5 s each on 16 vCPUs (AMD EPYC).", "r²SCAN+rVV10 relaxation of a slab in our DFT code, 3 runs (48 to 168 atoms): 37 to 1,075 s each on 16 vCPUs (AMD EPYC, Intel Xeon).", "r²SCAN+rVV10 single point of a slab in our DFT code, 3 runs (48 to 168 atoms): 45 to 174 s each on 16 vCPUs (AMD EPYC)."]}